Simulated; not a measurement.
{"subject": "The ideal tensile strength of the Σ5 (310)[001] symmetric tilt boundary of NiAl (CsCl type), with Zr in place of Al", "series": ["Tensile strength of the Σ5 (310)[001] symmetric tilt boundary of NiAl (CsCl type) with guests, at 1.9 atoms per nm²", "Tensile strength of grain boundaries of NiAl (CsCl type) with Zr in place of Al"], "method": "Plane-wave PAW DFT in VASP 6.6.1 (our patched build, which its runs name), at 0 K, without vibrations or spin–orbit coupling. A periodic bicrystal is stretched along its boundaries' normal, with its width held at the bulk's and no shear strain, and its atoms are relaxed at each step. The strength is the highest normal stress on that path. r²SCAN, PBEsol and RPBE each have a path of their own, on their own lattice and with their own random shaking. The cell is too small for a crack or a dislocation to start locally, so this is an ideal strength, far above a real one. The cell has 112 sites, is 5.7 Å across at its narrowest, and has two equivalent boundaries about 13 Å apart. Their starting form was proposed by a search on potentials, relaxed by DFT in our DFT code, and scaled to VASP's lattice. Strains count from that clean cell's height. Each boundary has one Zr atom for every 0.52 nm², started at the site that was lowest for it in a wider cell, though another may be lower at this coverage. Whether so much would gather there isn't tested. A large guest's path starts compressed, and that of a small one on a site may start stretched. The clean boundary is pulled in the same cell, which may be wider than its smallest repeat, and so weaker. The steps are of 3% strain, until the stress has fallen by a fifth, or for three steps after its highest. A bicrystal goes on past such a fall while it has slid more than it has opened, and for up to six steps after its highest while its stress is rising again. Two more, of 1.5% and 0.75%, then start from the highest point so far, and from any earlier peak that it fell a fifth from. Each step's start is shaken by 0.02 Å, and relaxed without symmetry, by an optimiser of ours, to 0.008 eV/Å, or until its stress is 30% under the highest. So a stress that is marked as not fully relaxed shows only where we stopped, and might have fallen to nothing. No test for saddles follows, and the highest point usually lies slightly past an instability. The datasets are Al, Ni and Zr_sv, the cutoff is 450 eV, and the Gaussian smearing is 0.15 eV. The bicrystal's mesh is 5×3×1. Stresses are corrected for the basis's own (Pulay) stress, which was found from the bulk's energies, and is +0.1 GPa in r²SCAN. The k-points that are listed for the lattice's runs are counted before the crystal's symmetry reduced them. The paths have no spin. r²SCAN's highest point is also solved from a start with parallel moments on its transition metals, though a rough first run in PBEsol can remove weak ones.", "known_errors": "In our tests, other shaking and a finer k-mesh changed 15 strengths of six boundaries by a median 2%, but one by over 10% (Cu with Bi), and moved Cu's stresses before the peak by up to 9% of its strength, and Al's by about 5%. Merely rerunning an Ir boundary that rearranges changed its strength by up to 12%. Doubling the cell's narrow side lowered the strength of Mo's Σ5 (310) by 11%, and made the Σ3 (111) of Mo and W give way sooner too, but didn't change that of NiAl's Σ5 (310). A second code, our DFT code, with the unstretched cell's height and shear relaxed, gave seven r²SCAN strengths from 5% lower to 0.5% higher. ", "lab_check": "Guests' effects on this strength in compounds have no lab check.", "doubts": ["Some of these results are doubtful; see the notes after them."], "the_clean_boundary": {"strain_percent_and_stress_GPa": {"r²SCAN": [[0.0, -0.1], [3.0, 6.7], [6.0, 11.9], [9.0, 15.9], [12.0, 19.2], [15.0, 21.1], [15.75, 21.2], [16.5, 14.8, "not fully relaxed"], [18.0, 14.4, "not fully relaxed"], [21.0, 15.9], [24.0, 13.1, "not fully relaxed"]], "PBEsol": [[0.0, 0.1], [3.0, 6.6], [6.0, 11.6], [9.0, 15.6], [12.0, 18.9], [15.0, 20.9], [15.75, 21.1], [16.5, 15.2], [18.0, 14.3, "not fully relaxed"], [21.0, 14.2, "not fully relaxed"], [24.0, 15.1], [27.0, 15.9], [30.0, 13.9, "not fully relaxed"]], "RPBE": [[0.0, -0.1], [3.0, 5.5], [6.0, 9.8], [9.0, 13.2], [12.0, 15.9], [15.0, 17.5], [15.75, 12.3], [16.5, 12.8], [18.0, 12.3, "not fully relaxed"], [21.0, 12.2, "not fully relaxed"], [24.0, 11.3, "not fully relaxed"]]}, "strength_GPa": {"r²SCAN": 21.2, "PBEsol": 21.1, "RPBE": 17.5}, "r²SCAN_at_the_highest_stress": {"mean_sideways_stress_GPa": 15.2, "shear_stress_on_the_plane_GPa": 0.0}, "r²SCAN_structures": {"most_stretched_bond": {"atoms": "Ni–Ni", "length_A": {"at_0_percent": 2.36, "at_the_highest_stress": 3.12}, "its_nearer_atom_from_a_boundary_A": 1.2}, "roomiest_hole": {"at_0_percent": {"radius_to_the_nearest_nucleus_A": 2.1, "that_atom's_first_distance_from_a_boundary_A": 1}, "at_the_highest_stress": {"radius_to_the_nearest_nucleus_A": 2.3, "that_atom's_first_distance_from_a_boundary_A": 1}, "at_24_percent_not_fully_relaxed": {"radius_to_the_nearest_nucleus_A": 3.3, "that_atom's_first_distance_from_a_boundary_A": 1}}, "largest_sideways_slip_between_neighbours_A": {"at_the_highest_stress": 0.3, "at_24_percent_not_fully_relaxed": 2.7}}}, "the_boundary_with_Zr": {"strain_percent_and_stress_GPa": {"r²SCAN": [[0.0, -1.0], [3.0, 5.7], [6.0, 10.7], [9.0, 11.5], [12.0, 13.4], [15.0, 14.7], [18.0, 16.4], [18.75, 14.2], [19.5, 14.7], [21.0, 15.7], [24.0, 11.4, "not fully relaxed"], [27.0, 10.7, "not fully relaxed"]], "PBEsol": [[0.0, -0.7], [3.0, 5.8], [6.0, 10.6], [9.0, 13.3], [12.0, 14.1], [15.0, 14.7], [18.0, 16.2], [18.75, 16.3], [19.5, 14.3], [21.0, 10.4, "not fully relaxed"], [24.0, 10.1, "not fully relaxed"], [27.0, 9.5, "not fully relaxed"]], "RPBE": [[0.0, -0.7], [3.0, 4.9], [6.0, 9.0], [9.0, 10.3], [12.0, 11.3], [15.0, 12.2], [18.0, 13.7], [18.75, 13.9], [19.5, 12.0], [21.0, 8.7, "not fully relaxed"], [24.0, 8.8, "not fully relaxed"], [27.0, 8.7, "not fully relaxed"]]}, "strength_GPa": {"r²SCAN": 16.4, "PBEsol": 16.3, "RPBE": 13.9}, "r²SCAN_at_the_highest_stress": {"mean_sideways_stress_GPa": 11.7, "shear_stress_on_the_plane_GPa": 0.0}, "r²SCAN_structures": {"most_stretched_bond": {"atoms": "Al–Ni", "length_A": {"at_0_percent": 2.73, "at_the_highest_stress": 4.85}, "its_nearer_atom_from_a_boundary_A": 0.1}, "roomiest_hole": {"at_0_percent": {"radius_to_the_nearest_nucleus_A": 2.1, "that_atom's_first_distance_from_a_boundary_A": 1}, "at_the_highest_stress": {"radius_to_the_nearest_nucleus_A": 2.5, "that_atom's_first_distance_from_a_boundary_A": 1}, "at_27_percent_not_fully_relaxed": {"radius_to_the_nearest_nucleus_A": 3.4, "that_atom's_first_distance_from_a_boundary_A": 1}}, "largest_sideways_slip_between_neighbours_A": {"at_the_highest_stress": 2.0, "at_27_percent_not_fully_relaxed": 4.1}}}, "result": {"strength_GPa": {"r²SCAN": 16.4, "PBEsol": 16.3, "RPBE": 13.9}, "change_from_the_clean_boundary_percent": {"r²SCAN": -22.4, "PBEsol": -22.7, "RPBE": -20.7}, "agreement": "The methods span 15% of the highest strength. In r²SCAN, PBEsol and RPBE it's weaker than the clean boundary. In r²SCAN, PBEsol and RPBE a boundary rearranged before its highest stress, so that comparison is less sure."}, "structure": {"about": "The bicrystal at its highest stress, relaxed in r²SCAN, in Cartesian Å. Its boundaries began near 0.5 and 0.0 of its height.", "cell": [[5.724, 0.0, 0.0], [2.862, 9.051, 0.0], [0.0, 0.0, 30.831]], "atoms": ["Al 7.16 6.25 0.52", "Ni 5.72 1.60 0.69", "Ni 5.74 7.82 1.95", "Al 1.43 3.35 1.71", "Al 1.43 0.68 2.62", "Ni 5.74 5.22 2.54", "Al 7.16 7.02 3.78", "Ni 5.73 2.54 3.67", "Ni 5.72 8.93 4.66", "Al 1.43 4.37 4.66", "Ni 5.73 6.19 5.72", "Al 1.43 1.72 5.66", "Al 7.16 8.09 6.61", "Ni 5.73 3.54 6.71", "Al 7.16 5.40 7.68", "Ni 0.00 0.88 7.63", "Ni 5.73 7.30 8.57", "Al 1.43 2.70 8.68", "Al 7.16 9.10 9.70", "Ni 5.72 4.55 9.64", "Al 7.16 6.46 10.50", "Ni 5.68 1.87 10.69", "Ni 5.70 8.24 11.73", "Al 1.43 3.77 11.63", "Ni 5.74 5.68 12.35", "Al 7.16 6.86 14.04", "Ni 5.82 2.97 13.67", "Al 1.43 2.74 15.94", "Ni 5.73 7.45 16.11", "Ni 5.71 1.23 17.37", "Al 7.16 5.69 17.12", "Al 7.16 8.36 18.05", "Ni 5.72 3.83 17.96", "Al 1.43 2.02 19.18", "Ni 5.72 6.51 19.09", "Ni 5.73 0.12 20.07", "Al 7.16 4.67 20.07", "Ni 5.73 2.86 21.14", "Al 7.16 7.33 21.07", "Al 1.43 0.96 22.03", "Ni 5.73 5.50 22.12", "Al 7.16 3.65 23.10", "Ni 0.00 -0.88 23.04", "Ni 5.72 1.74 23.98", "Al 7.16 6.35 24.08", "Al 1.43 -0.06 25.08", "Ni 5.73 4.50 25.06", "Al 1.43 2.62 25.91", "Ni 5.77 7.17 26.10", "Ni 5.75 0.81 27.15", "Al 7.16 5.31 27.13", "Ni 5.72 3.36 27.77", "Al 1.43 -1.12 27.95", "Al 1.43 1.79 29.26", "Ni 5.63 6.08 29.09", "Al 4.30 6.31 0.53", "Ni 2.87 1.60 0.69", "Ni 2.85 7.82 1.95", "Al 4.29 3.36 1.71", "Al 4.30 0.69 2.63", "Ni 2.85 5.22 2.54", "Al 4.30 7.02 3.77", "Ni 2.86 2.54 3.68", "Ni 2.87 8.93 4.66", "Al 4.30 4.37 4.65", "Ni 2.87 6.18 5.72", "Al 4.30 1.72 5.66", "Al 4.29 8.09 6.62", "Ni 2.86 3.54 6.70", "Al 4.29 5.40 7.68", "Ni 2.86 0.88 7.63", "Ni 2.86 7.31 8.57", "Al 4.29 2.70 8.66", "Al 4.29 9.11 9.66", "Ni 2.87 4.55 9.64", "Al 4.29 6.43 10.49", "Ni 2.91 1.88 10.69", "Ni 2.89 8.24 11.73", "Al 4.29 3.74 11.71", "Ni 2.85 5.68 12.35", "Al 4.30 10.17 12.53", "Al 4.29 7.26 13.84", "Ni 2.77 2.97 13.67", "Al 4.29 2.80 15.94", "Ni 2.86 7.45 16.11", "Ni 2.88 1.23 17.37", "Al 4.30 5.70 17.12", "Al 4.29 8.37 18.03", "Ni 2.87 3.83 17.96", "Al 4.30 2.03 19.20", "Ni 2.87 6.51 19.09", "Ni 2.86 0.12 20.07", "Al 4.30 4.67 20.07", "Ni 2.86 2.86 21.14", "Al 4.30 7.33 21.08", "Al 4.29 0.96 22.03", "Ni 2.86 5.50 22.12", "Al 4.29 3.65 23.10", "Ni 2.87 -0.88 23.04", "Ni 2.87 1.74 23.98", "Al 4.30 6.35 24.10", "Al 4.30 -0.05 25.11", "Ni 2.86 4.50 25.06", "Al 4.29 2.59 25.92", "Ni 2.82 7.17 26.10", "Ni 2.84 0.81 27.14", "Al 4.29 5.28 27.05", "Ni 2.88 3.36 27.77", "Al 4.30 2.18 29.45", "Ni 2.96 6.08 29.09", "Zr 4.30 0.98 13.09", "Zr 7.16 8.07 28.51"]}, "notes_on_the_results": {"doubts": ["In r²SCAN, PBEsol and RPBE, the boundary with Zr left its starting form before its highest stress, as neighbours slid by over 1 Å, so that is a rearranged structure's."]}, "run_times": ["r²SCAN stresses of the perfect crystal, for its lattice, in VASP (2 atoms): 147 s on 16 vCPUs (AMD EPYC).", "PBEsol stresses of the perfect crystal, for its lattice, in VASP (2 atoms): 54 s on 16 vCPUs (AMD EPYC).", "RPBE stresses of the perfect crystal, for its lattice, in VASP (2 atoms): 96 s on 16 vCPUs (AMD EPYC).", "r²SCAN relaxation in VASP, 23 runs (112 atoms): 2,198 to 16,651 s each on 32 vCPUs (AMD EPYC, Intel Xeon).", "r²SCAN single point from other starting moments in VASP, 2 runs (112 atoms): 3,135 to 3,211 s each on 32 vCPUs (AMD EPYC, Intel Xeon).", "PBEsol relaxation in VASP, 25 runs (112 atoms): 1,297 to 16,497 s each on 32 vCPUs (AMD EPYC, Intel Xeon).", "RPBE relaxation in VASP, 23 runs (112 atoms): 978 to 12,639 s each on 32 vCPUs (AMD EPYC, Intel Xeon)."]}